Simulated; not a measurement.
{"title": "I dissolved in Mo, between its sites and at its vacancies", "series": ["I in elemental metals, at vacancies", "I in elemental metals, between the sites", "Light impurities in Mo, at vacancies", "Light impurities in Mo, between the sites"], "method": "Plane-wave PAW DFT in VASP 6.6.1, in a neutral periodic cell of the ideal crystal, of fixed size, with no spin–orbit coupling. The supercells have no spin, though PBEsol tested the guest's main structures for a moment. The learned potentials PET-OMat-S 1.0 and PET-MAD-S 1.6 proposed structures and shaped the optimiser's steps, and give none of the values. r²SCAN relaxed them with quicker settings: a coarse 2×2×2 k-mesh, a smearing of 0.2 eV, a cutoff of 400 eV, and softer PAW datasets, some with fewer semicore shells. Those also gave the guest's force constants, by central differences with the host held still. Its final energies are single points at 500 eV, with the recommended or harder datasets, on a 5×5×5 mesh in the coarse mesh's density (Harris's energy), extrapolated from a smearing of 0.1 eV to none. For those each structure was given any symmetry that it had within 0.1 Å, and stretched to those datasets' lattice, which was relaxed at 800 eV. r²SCAN+rVV10, PBEsol and RPBE gave single points at those structures on the coarse mesh, stretched to each one's own lattice (for r²SCAN+rVV10 only to first order, by the pressure), and take r²SCAN's correction for the mesh and its force constants. Each relaxed its own gases and elements.", "search": "Each potential relaxed the guest from starts all over the crystal and within 2.8 Å of each vacancy, and shook the lowest forms. r²SCAN screened the unlike low ones by single points, and relaxed the likeliest. A lower form can be missed, and the guest meets no other defect or guest. Twenty random cases were searched again, harder and from another seed but with the same potentials. They gave no lower interstitial, and one trap that was 0.04 eV lower. ", "definitions": "A solution energy is that of putting one guest atom in the crystal, in the lowest form found, and is positive where that costs energy. It's static unless it has the zero-point energies, of the guest and the gas alone. At a vacancy the guest may take the empty site or lie beside it, and the removed atom joins the host. A binding energy is that gained when an interstitial guest meets a vacancy that is already there. A solubility is the guests per host atom in equilibrium with 1 bar of each named gas, for an ideal gas and guests that don't meet. Above about −2 it only says how far the guest's activity must fall for the solution to be dilute, and any compound that the guest forms with the host would cap it. Values at a temperature count the guest's own harmonic vibrations and its equivalent places, but not the host's vibrations, expansion, melting or changes of phase, which can be worth a decade or two. A relaxation volume is the defect's swelling of the crystal at a fixed shape: the rise in the cell's pressure times its volume, over the bulk modulus for an even scaling of the perfect crystal. A free crystal's can differ much where the crystal is anisotropic or its atoms shift under pressure, and a small one even in sign. The strain energy is roughly what the even swelling would release, and hasn't been taken off.", "known_errors": "We found no sound measurement for this sort of guest and host, so these values are unchecked. In tests, a still finer mesh moved solution and binding energies by up to 0.07 eV (6%) in eight cases, harder datasets at 600 eV by up to 0.04 eV (1%) in six, and a self-consistent density moved five solution energies by up to 0.03 eV (1%). Seventeen metals' vacancies were within 3% of a second program's. The fine mesh's own correction can be 0.6 eV (20 to 60%), so the other methods, which borrow it, aren't wholly independent. The cell's size wasn't tested. Relaxation volumes come from the coarse mesh, and were up to 12% off for five interstitials, and probably about 20% for copper's vacancy, though one doubtful test gave 50%.", "doubts": ["Some of these results are doubtful; see the notes after them."], "host": {"name": "Mo", "structure": "body-centred cubic", "space_group": "Im-3m (229)", "r²SCAN lattice constants, Å": [3.156, 3.156, 3.156], "r²SCAN bulk modulus, under a uniform stretch with no relaxation, GPa": 270, "supercell": "108 sites, about 13 Å or more from their images"}, "forms": {"as an interstitial": {"solution energy, eV": {"from I₂ gas": {"static": {"r²SCAN": 11.01, "r²SCAN+rVV10": 10.92, "PBEsol": 10.29, "RPBE": 10.65}, "with zero-point energies": {"r²SCAN": 11.04, "r²SCAN+rVV10": 10.96, "PBEsol": 10.33, "RPBE": 10.68}}, "from HI, leaving H₂": {"static": {"r²SCAN": 11.09, "r²SCAN+rVV10": 10.99, "PBEsol": 10.38, "RPBE": 10.69}, "with zero-point energies": {"r²SCAN": 11.12, "r²SCAN+rVV10": 11.02, "PBEsol": 10.41, "RPBE": 10.72}}}, "agreement": "r²SCAN, r²SCAN+rVV10, PBEsol and RPBE put the static solution energy from I₂ gas from 10.29 to 11.01 eV, a spread of 7% of r²SCAN's value.", "log₁₀ of the solubility in this form": {"under I₂": {"100 °C": {"r²SCAN": -153.4, "r²SCAN+rVV10": -152.3, "PBEsol": -143.8, "RPBE": -148.6}, "400 °C": {"r²SCAN": -87.0, "r²SCAN+rVV10": -86.3, "PBEsol": -81.6, "RPBE": -84.3}, "800 °C": {"r²SCAN": -56.1, "r²SCAN+rVV10": -55.7, "PBEsol": -52.7, "RPBE": -54.4}}, "under HI and H₂": {"100 °C": {"r²SCAN": -155.1, "r²SCAN+rVV10": -153.8, "PBEsol": -145.6, "RPBE": -149.8}, "400 °C": {"r²SCAN": -88.1, "r²SCAN+rVV10": -87.4, "PBEsol": -82.8, "RPBE": -85.2}, "800 °C": {"r²SCAN": -57.0, "r²SCAN+rVV10": -56.5, "PBEsol": -53.6, "RPBE": -55.1}}}, "r²SCAN's lowest form": {"form": "The guest lies 1.11 Å from the nearest site, which is one of Mo. Site with no atom of its own within 0.7 Å: Mo (1.1 Å from the guest). An atom of Mo (2.4 Å from the guest) lies off the sites, or shares one.", "guest's nearest atoms' distances, Å": {"Mo": [2.35, 2.42, 2.42, 2.64, 2.64, 2.97, 2.97, 2.97, 2.97]}, "guest's Bader charge, e": -0.6, "guest's Bader volume, Å³": 18.6, "quanta of the guest's vibrations, meV": [19, 30, 36], "relaxation volume, Å³": 31.3, "strain energy of the fixed cell, eV": 0.49, "atoms around the guest (x y z from it, Å)": "Mo -1.66 0.00 -1.66; Mo 0.95 -2.02 0.95; Mo 0.95 2.02 0.95; Mo -0.77 0.00 2.53; Mo 2.53 0.00 -0.77; Mo -2.36 1.61 0.78; Mo -2.36 -1.61 0.78; Mo 0.78 1.61 -2.36; Mo 0.78 -1.61 -2.36; Mo 2.40 0.00 2.40; Mo -0.81 -3.24 -0.81; Mo -0.81 3.24 -0.81"}}, "at a vacancy": {"lone vacancy's formation energy, eV": {"r²SCAN": 3.09, "r²SCAN+rVV10": 3.22, "PBEsol": 2.96, "RPBE": 2.77}, "solution energy, with the making of the vacancy, eV": {"from I₂ gas": {"static": {"r²SCAN": 3.57, "r²SCAN+rVV10": 3.3, "PBEsol": 2.75, "RPBE": 3.66}, "with zero-point energies": {"r²SCAN": 3.59, "r²SCAN+rVV10": 3.32, "PBEsol": 2.77, "RPBE": 3.68}}, "from HI, leaving H₂": {"static": {"r²SCAN": 3.65, "r²SCAN+rVV10": 3.37, "PBEsol": 2.83, "RPBE": 3.7}, "with zero-point energies": {"r²SCAN": 3.67, "r²SCAN+rVV10": 3.39, "PBEsol": 2.85, "RPBE": 3.72}}}, "binding energy, eV": {"static": {"r²SCAN": 10.53, "r²SCAN+rVV10": 10.84, "PBEsol": 10.51, "RPBE": 9.76}, "with zero-point energies": {"r²SCAN": 10.54, "r²SCAN+rVV10": 10.86, "PBEsol": 10.53, "RPBE": 9.77}}, "agreement": "r²SCAN, r²SCAN+rVV10, PBEsol and RPBE put the static binding energy from 9.76 to 10.84 eV, a spread of 10% of r²SCAN's value.", "log₁₀ of the vacancies per host atom that would trap half of the guests": {"100 °C": {"r²SCAN": -141.6, "r²SCAN+rVV10": -145.9, "PBEsol": -141.4, "RPBE": -131.2}, "400 °C": {"r²SCAN": -78.2, "r²SCAN+rVV10": -80.6, "PBEsol": -78.1, "RPBE": -72.5}, "800 °C": {"r²SCAN": -48.9, "r²SCAN+rVV10": -50.3, "PBEsol": -48.8, "RPBE": -45.2}}, "log₁₀ of the solubility in this form, with vacancies in equilibrium": {"under I₂": {"100 °C": {"r²SCAN": -53.5, "r²SCAN+rVV10": -49.9, "PBEsol": -42.4, "RPBE": -54.8}, "400 °C": {"r²SCAN": -31.8, "r²SCAN+rVV10": -29.8, "PBEsol": -25.7, "RPBE": -32.6}, "800 °C": {"r²SCAN": -21.7, "r²SCAN+rVV10": -20.5, "PBEsol": -17.8, "RPBE": -22.2}}, "under HI and H₂": {"100 °C": {"r²SCAN": -55.2, "r²SCAN+rVV10": -51.5, "PBEsol": -44.2, "RPBE": -56.0}, "400 °C": {"r²SCAN": -33.0, "r²SCAN+rVV10": -30.9, "PBEsol": -26.9, "RPBE": -33.4}, "800 °C": {"r²SCAN": -22.6, "r²SCAN+rVV10": -21.3, "PBEsol": -18.8, "RPBE": -22.9}}}, "in r²SCAN": {"form": "The guest is on a site of Mo, 0.0 Å from its centre.", "guest's nearest atoms' distances, Å": {"Mo": [2.78, 2.78, 2.78, 2.78, 2.78, 2.78, 2.78, 2.78, 3.21, 3.21, 3.21, 3.21, 3.21, 3.21]}, "guest's Bader charge, e": -0.65, "guest's Bader volume, Å³": 20.2, "quanta of the guest's vibrations, meV": [18, 18, 18], "relaxation volume, Å³": 3.7, "strain energy of the fixed cell, eV": 0.01, "atoms around the guest (x y z from it, Å)": "Mo 1.60 -1.60 1.60; Mo -1.60 -1.60 -1.60; Mo -1.60 1.60 1.60; Mo -1.60 -1.60 1.60; Mo 1.60 1.60 -1.60; Mo 1.60 -1.60 -1.60; Mo 1.60 1.60 1.60; Mo -1.60 1.60 -1.60; Mo 0.00 -3.21 0.00; Mo 0.00 0.00 3.21; Mo -3.21 0.00 0.00; Mo 3.21 0.00 0.00; Mo 0.00 3.21 0.00; Mo 0.00 0.00 -3.21"}}}, "notes_on_the_results": {"doubts": ["The fixed cell holds 0.49 eV of strain with the lowest interstitial, and in a larger one its energy would probably be lower by half of that or more."]}, "run_times": ["a perfect crystal, relaxed in r²SCAN in VASP, 3 runs (1 atoms): 62 to 124 s each on 32 vCPUs (AMD EPYC).", "a perfect crystal, relaxed in PBEsol in VASP, 2 runs (1 atoms): 40 to 48 s each on 32 vCPUs (AMD EPYC).", "a perfect crystal, relaxed in RPBE in VASP, 2 runs (1 atoms): 36 to 49 s each on 32 vCPUs (AMD EPYC).", "a perfect crystal, relaxed in r²SCAN+rVV10 in VASP, 2 runs (1 atoms): 50 to 160 s each on 32 vCPUs (AMD EPYC).", "a reference gas, relaxed in r²SCAN in VASP, with its vibrations, 3 runs (2 atoms): 191 to 381 s each on 16 vCPUs (AMD EPYC, Intel Xeon).", "a reference gas, relaxed in PBEsol in VASP, with its vibrations, 3 runs (2 atoms): 65 to 195 s each on 16 vCPUs (AMD EPYC).", "a reference gas, relaxed in RPBE in VASP, with its vibrations, 3 runs (2 atoms): 65 to 102 s each on 16 vCPUs (AMD EPYC).", "a reference gas, relaxed in r²SCAN+rVV10 in VASP, with its vibrations, 3 runs (2 atoms): 435 to 550 s each on 16 vCPUs (AMD EPYC, Intel Xeon).", "single points in r²SCAN and r²SCAN+rVV10 in VASP, with Bader charges by critic2, and r²SCAN's levels on the fine mesh, 6 runs (107 to 109 atoms): 4,848 to 11,817 s each on 32 vCPUs (AMD EPYC, Intel Xeon).", "a PBEsol single point in VASP, on the coarse mesh, 6 runs (107 to 109 atoms): 1,063 to 1,900 s each on 16 vCPUs (AMD EPYC, Intel Xeon).", "a RPBE single point in VASP, on the coarse mesh, 6 runs (107 to 109 atoms): 1,159 to 2,016 s each on 16 vCPUs (AMD EPYC, Intel Xeon).", "a search for forms and paths with the learned potential PET-OMat-S 1.0, which only proposes structures (109 atoms): 755 s on 8 vCPUs (AMD EPYC).", "a search for forms and paths with the learned potential PET-MAD-S 1.6, which only proposes structures (109 atoms): 830 s on 8 vCPUs (AMD EPYC).", "the choice of the next runs, with any further paths from the learned potential PET-OMat-S 1.0, 5 runs: 3 to 78 s each on 4 vCPUs (AMD EPYC, Intel Xeon).", "a r²SCAN single point in VASP, to screen a proposed structure, 31 runs (107 to 109 atoms): 867 to 2,151 s each on 16 vCPUs (AMD EPYC, Intel Xeon).", "a r²SCAN relaxation in VASP, with the guest's force constants, 2 runs (108 to 109 atoms): 2,917 to 5,342 s each on 32 vCPUs (AMD EPYC).", "a r²SCAN search for a saddle in VASP, with the guest's force constants and a descent to its ends, 3 runs (109 atoms): 4,215 to 15,229 s each on 32 vCPUs (AMD EPYC).", "a r²SCAN search for a saddle in VASP, from an elastic band, with the guest's force constants and a descent to its ends, 2 runs (109 atoms): 11,179 to 28,093 s each on 32 vCPUs (AMD EPYC).", "PBEsol single points in VASP, with and without spin, 3 runs (108 to 109 atoms): 3,485 to 4,829 s each on 16 vCPUs (Intel Xeon).", "a search for single sites' forms with the learned potential PET-MAD-S 1.6, which only proposes structures (107 atoms): 190 s on 4 vCPUs (AMD EPYC).", "a search for single sites' forms with the learned potential PET-OMat-S 1.0, which only proposes structures (107 atoms): 145 s on 4 vCPUs (AMD EPYC).", "a r²SCAN relaxation in VASP (107 atoms): 2,595 s on 32 vCPUs (AMD EPYC).", "a search for the guest's forms at a vacancy with the learned potential PET-OMat-S 1.0, which only proposes structures (108 atoms): 109 s on 8 vCPUs (AMD EPYC).", "a search for the guest's forms at a vacancy with the learned potential PET-MAD-S 1.6, which only proposes structures (108 atoms): 217 s on 8 vCPUs (AMD EPYC)."]}